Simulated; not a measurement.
{"film": "amorphous In–Zn oxide (In:Zn = 1:1)", "defect": "an added N₂ molecule", "series": "N₂ molecules in amorphous In–Zn oxide (In:Zn = 1:1), from site to site", "method": "Plane-wave PAW DFT in our DFT code, at the one k-point (¼, ¼, ¼) and at the film's own fixed lattice. r²SCAN found the structures, with the middle of a smooth cutoff at 330 eV in the searches and then at 540 eV. HSE06, DD-PBE0 and HISS are single points at those structures, at 510 eV. DD-PBE0 has 1/ε∞ = 0.248 of exact exchange, by the film's calculated ε∞, and HISS is a double range-separated hybrid. An even number of electrons was relaxed without spin, and then tested for a lower magnetic state in r²SCAN, but not in the hybrids. \"HSE06, relaxed\" is no single point, but has each structure converged again in HSE06. At each charge DFT relaxed starting structures about the site. Where a first round of those gave a form of the wanted sort, with an even number of electrons, a learned potential proposed more. The lowest form of that sort was taken, which needn't be the lowest in the cell. Where hops were searched, it then settled, step by step, into any lower minimum that it reaches with its charge kept, either over less than 0.2 eV or, if that minimum is no hop away, by a way no higher than its lowest hop. The film wasn't annealed about it. Only whole, neutral N₂ was searched. The first starts lay within about 3.5 Å of the chosen O, and were followed wherever they relaxed to. No dispersion correction was added, which would lower a molecule's energy in the film. Its turning and rattling are treated as harmonic vibrations, which is crude in a wide void. A hop moves the defect by over 1.5 Å, or changes which anions are bonded to each other. It keeps its charge all the way, and in r²SCAN has a barrier back of at least 0.15 eV. Ways on which the charge leaves for a band weren't aimed at, and don't count. A hop may only cross the void that it's in, and leaving that can take several times as much, so the lowest doesn't show how mobile it is. It starts beside its cell's widest void, so the barriers to leaving that are probably higher than those between narrower places. A hop's barrier is r²SCAN's highest saddle over the start, with no zero-point energy or correction for images. Where it has several, those within 0.1 eV of that one were tested too, and some lower ones, as where its prefactor is large. Its rate adds the waiting time over any of them that lengthens the wait by a quarter or more in some method. An untested one may still be the slowest. A rate is along that one way, and counts no time in any minimum but the start. A hop's end may fall further. A single hop may be undone, so these aren't the activation energies of diffusion. Climbing-image nudged elastic bands (NEBs) ran towards the likeliest neighbouring minima. A saddle was sought at each hump, and any that converged was relaxed down both sides, until saddles, or NEBs with no hump, joined the two ends, or a few rounds had run. The lowest hops found are given, with each sort of end in turn. Rates are from harmonic transition-state theory with quantum modes and no thermal expansion, times Skodje and Truhlar's tunnelling factor for a parabolic barrier. A prefactor is one saddle's rate divided by exp(−barrier/kT), so it includes the zero-point energy, which the barrier leaves out. Every method's rate has r²SCAN's prefactor, in which any other mode within 15 cm⁻¹ of zero counts as 15. The modes are the whole cell's, at the lower cutoff. Structures and charges are r²SCAN's. A way that was still unjoined after a few rounds of NEBs was dropped, unless those put it under every joined hop, in which case more were run. In, Ga and Zn count as bonded to O, F or N within 2.65, 2.35 and 2.5 Å, and to Cl within 0.35 more. Two anions are bonded within 2.1 Å, or 2.3 with Cl. A metal's count of O leaves out an added O₂. Its bond to O is broken or made if it passes that length by 0.15 Å on both sides.", "film's_making": "The film is modelled by 7 cubic, periodic and stoichiometric cells of 162 atoms, with no surface and no hydrogen of their own. A learned potential cooled each from a melt, at 10 K/ps from 1,900 to 700 K, at no pressure. 5 more of this film's cells were dropped for beginning to crystallise. r²SCAN relaxed the cells to zero pressure, though a cube keeps a shear stress of about 1 GPa, and aged them: it put a vacancy (neutral, and +2) or a proton at each O, or a hydride beside each metal atom, relaxed, undid that and relaxed again, and kept any form that was over 0.04 eV lower with no O–O or metal–metal bond. A wider search can still find lower ones. A sputtered or ALD film isn't made so, and its structure may differ.", "known_errors": "At 14 sites of seven such defects in two compositions, r²SCAN's search was repeated with about twice the starts and paths. Two, of F and Cl in an O's place, found lower starts and hadn't ended. Of the others' 14 lowest barriers, eight stayed within 0.05 eV, and six fell, by 3 to 23%, so a lower hop is often missed. Converged again in cells four times as large, in r²SCAN at the lower cutoff, 13 barriers moved by 0.06 eV (root mean square; 4% of their mean), and one of them by about 20%. Another, which moves 26 atoms, didn't converge there. At the same structures, 94 r²SCAN barriers, none of them O₂'s, differed in VASP by 0.05 eV (root mean square; 4% of their mean), and the oxide ion's by 9%. Against the RPA at the same structures, 131 barriers of F, Cl, N₂ and the oxide ion differed by 8% in r²SCAN, 4% in HSE06, 5% in DD-PBE0 and 14% in HISS (root mean squares, over their mean of 1.3 eV). These defects' prefactors weren't tested, and nor was the harmonic approximation.", "lab_check": "We know of no measured barrier or rate that is surely this defect's, so these values are unchecked.", "cell": {"atoms": "In36 Zn36 O90", "side_Å": 12.81, "film's_density_g/cm³": 6.32}, "site": "cell 7, site 111, an O that was chosen beside its cell's widest void", "charges": [{"charge": "0", "start": {"it_is": "an N₂ molecule", "bonds": ["N–N at 1.101 Å"], "its_anions": [{"atom": "N", "its_metals_(and_how_many_O_each_has)": "In at 2.41 Å (5 O)", "Bader_charge_e": -0.15}, {"atom": "N", "its_metals_(and_how_many_O_each_has)": "none", "Bader_charge_e": -0.02}]}, "search": "12 relaxations at neighbouring places, 18 NEBs and 12 saddles, some of which may be the same", "hops": [{"hop": "N₂ moves to another place", "its_move_Å": 4.11, "saddles_on_the_way": 2, "film's_change": {"furthest_move": "N by 4.48 Å", "move_over_0.5_Å": "2 N"}, "saddle": {"its_unstable_mode_moves_most": "O", "bonds": ["N–N at 1.099 Å"], "its_anions": [{"atom": "N", "its_metals_(and_how_many_O_each_has)": "Zn at 2.15 Å (3 O)", "Bader_charge_e": -0.13}, {"atom": "N", "its_metals_(and_how_many_O_each_has)": "none", "Bader_charge_e": 0.0}], "moving_O's_metals": "Zn at 1.83 Å (3 O), Zn at 1.92 Å (4 O), Zn at 1.94 Å (4 O)", "atoms_within_3.5_Å_of_the_moving_O_xyz": "O 0.00 0.00 0.00; Zn -0.16 -1.81 -0.22; Zn 0.36 0.80 1.71; Zn 0.24 1.67 -0.96; N -1.80 -0.81 1.87; O 0.39 2.62 0.82; N -2.58 -0.81 1.09; O 1.28 0.99 -2.44; O 2.01 -0.04 2.19; Zn 2.47 -1.43 1.06; Zn 2.75 0.12 -1.67; O 1.38 -2.89 0.40; O -1.43 -2.67 -1.31", "imaginary_wavenumber_cm⁻¹": 26}, "end": {"it_is": "an N₂ molecule", "bonds": ["N–N at 1.101 Å"], "its_anions": [{"atom": "N", "its_metals_(and_how_many_O_each_has)": "none", "Bader_charge_e": -0.05}, {"atom": "N", "its_metals_(and_how_many_O_each_has)": "Zn at 2.25 Å (4 O)", "Bader_charge_e": -0.13}]}, "end_over_the_start_eV": {"r²SCAN": 1.08, "HSE06": 1.13, "DD-PBE0": 1.13, "HISS": 1.24, "HSE06, relaxed": 1.13}, "barrier_eV": {"r²SCAN": 1.3, "HSE06": 1.27, "DD-PBE0": 1.27, "HISS": 1.21, "HSE06, relaxed": 1.3}, "barrier's_range_across_methods": {"eV": 0.09, "percent_of_their_mean": 7}, "zero-point_change_eV": 0.03, "other_saddles_that_slow_it": [{"over_r²SCAN's_highest_eV": {"r²SCAN": -0.01, "HSE06": -0.01, "DD-PBE0": -0.01, "HISS": 0.11}, "imaginary_wavenumber_cm⁻¹": 44, "zero-point_change_eV": -0.02, "prefactor_THz": {"100 °C": 69.0, "250 °C": 73.0, "400 °C": 75.0}}], "rates": {"100 °C": {"prefactor_THz": 11.0, "log10_of_the_rate_per_second": {"r²SCAN": -4.6, "HSE06": -4.2, "DD-PBE0": -4.2, "HISS": -4.0, "HSE06, relaxed": -4.5}, "range_in_decades": 0.6}, "250 °C": {"prefactor_THz": 14.0, "log10_of_the_rate_per_second": {"r²SCAN": 0.6, "HSE06": 0.8, "DD-PBE0": 0.8, "HISS": 1.0, "HSE06, relaxed": 0.6}, "range_in_decades": 0.5}, "400 °C": {"prefactor_THz": 16.0, "log10_of_the_rate_per_second": {"r²SCAN": 3.4, "HSE06": 3.6, "DD-PBE0": 3.6, "HISS": 3.8, "HSE06, relaxed": 3.4}, "range_in_decades": 0.4}}, "notes": ["Its rates count the other saddle given too, while the barrier and the prefactor beside them are those of r²SCAN's highest alone. A height over it is from single points at both saddles, as the search left them, with spin tested only at a narrow gap. Relaxed HSE06 takes HSE06's."]}], "barriers_of_the_other_hops_that_were_found,_in_r²SCAN_at_the_lower_cutoff_eV": [1.71]}], "note_on_the_runs": "A run of rough relaxations has up to four, with the time of all and the steps of the longest.", "run_times": ["rough r²SCAN relaxations of a search, in our DFT code, 3 runs (164 atoms): 486 to 2,950 s each on 4 vCPUs (AMD EPYC, Intel Xeon).", "rough r²SCAN bands, with their saddles and descents, in our DFT code, 18 runs (164 atoms): 163 to 4,635 s each on 4 vCPUs (AMD EPYC, Intel Xeon).", "r²SCAN saddle search and single point, in our DFT code (164 atoms): 935 s on 8 vCPUs (Intel Xeon).", "single points in HSE06, DD-PBE0, HISS, with the search for lower states, in our DFT code, 2 runs (164 atoms): 53 to 56 s each on one H100.", "HSE06 saddle search and single point, in our DFT code (164 atoms): 76 s on one H100.", "r²SCAN relaxation and single point, in our DFT code (164 atoms): 568 s on 8 vCPUs (Intel Xeon).", "HSE06 relaxation and single point, in our DFT code (164 atoms): 21 s on one H100.", "the whole cell's rough r²SCAN force constants, by finite differences, in our DFT code, 3 runs (164 atoms): 185 to 230 s each on one H100.", "single points in r²SCAN, HSE06, DD-PBE0, HISS, with the search for lower states, in our DFT code, 2 runs (164 atoms): 42 to 43 s each on one H100."]}